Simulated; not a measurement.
{"material": "C2/c LuNbO₄(110) on Cmce LaOS(110)", "family": "junctions of semiconductors and insulators", "design": {"substrate": "LaOS", "film": "LuNbO4", "fit": 1}, "method": "One abrupt interface between two stoichiometric slabs in vacuum, at 0 K, with the film strained to the substrate. Indices are on the axes of each space group's standard setting. Each crystal was relaxed beforehand in r²SCAN+rVV10 in VASP. The learned potential PET-MAD ranked its faces and endings, and with D3 chose the arrangement, and but for magnetic metals and some other magnets set the film's thinning and inner displacements and each slab's far face, which DFT holds as they are. r²SCAN+rVV10 in our DFT code (PAW, 480 eV, dipole correction) relaxed up to 6 Å on each side of the interface, and the same atoms of each slab alone, for up to three pairs of endings. The values are those of the pair with the highest work of separation less the cost of its two cuts, which is the potential's less what the bare slabs gain in DFT. Band edges are those of the unstrained bulk crystals in HSE06, plus any spin–orbit shift from r²SCAN in VASP, lined up by the atoms' potentials in each slab's middle, and followed to the interface along any field there.", "check_against_measurements": {"summary": "The valence offsets were compared with published measurements on 103 pairs, whatever face was measured, and the conduction offsets on 40, many of them derived from measured gaps. They were 0.91 and 0.93 eV off (root mean square). Half of the valence offsets were within 0.38 eV, but 19 missed by over 1 eV, and the worst by 3.9 eV. Sorted afterwards, those with a face that is said to be made neutral by a partly filled plane, or with a warning of a field, did no better than predicting no change, and those with a gap of over 6 eV were about 1.2 eV off. The work and the dipole are unchecked. About a fifth of the library was added after this comparison: most of its magnets, ordered alloys and semimetals, every crystal of over 24 atoms, and those with Pr, Nd or a noble gas.", "properties": {"valence offset": {"bar": "missed, with a mean error in a change of 0.92 eV, against a bar of 0.35 and 1.76 for predicting no change", "least_change_taken_as_resolved": "0.95 eV"}, "conduction offset": {"bar": "missed, with a mean error in a change of 0.70 eV, against a bar of 0.35 and 1.42 for predicting no change", "least_change_taken_as_resolved": "0.95 eV"}}}, "known_limit": "Where our DFT code holds a lanthanide's 4f shell in the core, it uses pslibrary's PAW files with an added f projector. That projector was set by agreement with VASP, so a repeat in VASP isn't wholly independent. Our DFT code often warns that a k-mesh, which is shifted off Γ, lacks the crystal's symmetry. For 107 bulk crystals with that warning, the HSE06 gaps were within 0.1 eV of VASP's. Its effect on the slabs is untested.", "warnings": ["The 4f electrons of Lu are held in the core, as for a trivalent atom, by pslibrary's PAW files with an added f projector that was set by agreement with VASP.", "Nothing tests how far the two crystals would react in time, or whether this interface could be grown. Other faces, endings or oxygen contents can give very different values."], "caution": "Some of these results are doubtful; see the notes after them.", "substrate": {"formula": "LaOS", "space_group": "Cmce", "lattice_lengths_A": [13.189, 5.927, 5.923], "face": "(110)", "cells_in_the_ending": 1, "outer_planes_before_relaxing": "LaS, O₂ at 0.9 Å, LaS at 1.6 Å, LaS at 2.8 Å", "on_the_relaxed_bare_face": "each element's outermost atom lies at a depth of 0.0 Å for S, 0.3 Å for La and 1.0 Å for O", "hse06_gap_eV": 2.51, "r2scan_rvv10_gap_without_spin_orbit_coupling_eV": 1.82, "spin_orbit_coupling_included": true, "bare_ionisation_energy_eV": 3.76, "bare_electron_affinity_eV": 1.25}, "film": {"formula": "LuNbO4", "space_group": "C2/c", "lattice_lengths_A": [6.954, 10.71, 5.019], "face": "(110)", "cells_in_the_ending": 1, "outer_planes_before_relaxing": "LuO, O₂ at 0.6 Å, Nb at 1.3 Å, O at 1.6 Å", "on_the_relaxed_bare_face": "each element's outermost atom lies at a depth of 0.0 Å for O, 0.6 Å for Lu and 1.3 Å for Nb", "note": "The lattice lengths are the unstrained crystal's, and the bare levels the strained film's.", "hse06_gap_eV": 5.2, "r2scan_rvv10_gap_without_spin_orbit_coupling_eV": 4.1, "spin_orbit_coupling_included": true, "bare_ionisation_energy_eV": 6.48, "bare_electron_affinity_eV": 1.27}, "fit": "3 cells of LuNbO₄(110) on 2 of LaOS(110), with [1-14] along [1-12], in 85.6 Å² and 228 atoms; the film is strained by +0.2% and −4.4% in the plane and +2.1% along its normal", "values": {"valence_offset_eV": -2.44, "conduction_offset_eV": 0.25, "work_of_separation_J_per_m2": 1.42, "shortest_distance_across_A": 2.21, "interface_dipole_eV": 0.27, "alignment": "straddling (type I), with the lower conduction edge in LaOS and the higher valence edge in LaOS"}, "standard_errors": {}, "definitions": {"valence_offset_eV": "The film's valence edge less the substrate's.", "conduction_offset_eV": "The film's conduction edge less the substrate's.", "work_of_separation_J_per_m2": "The energy to part the interface into two relaxed slabs, with the film still strained.", "shortest_distance_across_A": "The shortest distance between an atom of the substrate and one of the film.", "interface_dipole_eV": "How far joining raises the film's levels against the substrate's, from where a common vacuum level puts them."}, "search": ["the learned potential PET-MAD, with D3's dispersion, relaxed 32 placings, and has a work of separation of 1.52 J/m² for this one", "LaOS ends, before relaxing and in one cell of its face, in LaS, O₂ at 0.9 Å, LaS at 1.6 Å, LaS at 2.8 Å", "LuNbO₄ ends, before relaxing and in one cell of its face, in LuO, O₂ at 0.6 Å, Nb at 1.3 Å, O at 1.6 Å"], "other_endings": [], "bonding": "shortest distance across 2.21 Å (Lu–O, the film's atom first); contacts within 1.17 times their covalent radii and 0.7 Å of both atoms' shortest: Lu–O 2.3 per nm² at 2.21–2.23 Å, O–La 7.0 per nm² at 2.41–3.09 Å, Lu–S 4.7 per nm² at 2.64–3.23 Å", "structure": {"cell_A": [[5.923, 7.23, 0.0], [-5.923, 7.23, 0.0], [0.0, 0.0, 50.4]], "symbols": "La S O O S La La S O O S La La S O O S La La S O O S La La S O O S La La S O O S La La S O O S La La S O O S La La S O O S La La S O O S La La S O O S La La S O O S La La S O O S La La S O O S La O Lu O O Nb O O Nb O O Lu O O Lu O O Nb O O Nb O O Lu O O Lu O O Nb O O Nb O O Lu O O Lu O O Nb O O Nb O O Lu O O Lu O O Nb O O Nb O O Lu O O Lu O O Nb O O Nb O O Lu O O Lu O O Nb O O Nb O O Lu O O Lu O O Nb O O Nb O O Lu O O Lu O O Nb O O Nb O O Lu O O Lu O O Nb O O Nb O O Lu O O Lu O O Nb O O Nb O O Lu O O Lu O O Nb O O Nb O O Lu O", "substrate_atoms": 84, "positions_from_the_learned_potential_A": [[0.01, 5.3, 6.84], [-2.09, 7.49, 6.5], [-1.38, 11.05, 7.5], [1.36, 3.75, 7.57], [2.32, 7.08, 7.93], [-0.04, 2.02, 8.27], [2.95, 4.14, 9.18], [5.21, 6.43, 9.43], [-1.49, 9.69, 10.06], [1.47, 2.42, 10.13], [0.78, 5.77, 10.77], [-2.97, 8.01, 10.96], [-0.0, 2.92, 11.91], [3.7, 5.16, 12.11], [-1.48, 8.49, 12.75], [-4.44, 8.46, 12.81], [2.22, 4.56, 13.46], [-0.0, 6.79, 13.65], [-2.96, 8.94, 14.62], [-0.74, 11.18, 14.81], [-1.48, 7.27, 15.46], [-4.44, 7.25, 15.51], [0.74, 3.34, 16.16], [2.96, 5.58, 16.36], [-0.0, 0.49, 17.32], [-2.22, 9.96, 17.51], [4.44, 6.06, 18.16], [1.48, 6.03, 18.22], [-3.7, 9.36, 18.86], [0.0, 4.37, 19.06], [2.94, 6.49, 20.03], [-0.73, 8.72, 20.18], [-1.46, 12.16, 20.81], [1.4, 4.75, 20.97], [-5.15, 8.06, 21.4], [-2.87, 10.33, 21.82], [-0.05, 5.3, 22.74], [-2.12, 7.47, 22.94], [-0.88, 10.51, 22.92], [1.96, 2.83, 23.91], [2.87, 5.52, 23.73], [-0.03, 1.75, 24.03], [0.01, 12.53, 6.84], [3.83, 7.49, 6.5], [-1.38, 3.82, 7.5], [1.36, 10.98, 7.57], [-3.6, 7.08, 7.93], [-0.04, 9.25, 8.27], [-2.97, 4.14, 9.18], [-0.71, 6.43, 9.43], [-1.49, 2.46, 10.06], [1.47, 9.65, 10.13], [0.78, 13.0, 10.77], [2.95, 8.01, 10.96], [0.0, 10.15, 11.91], [-2.22, 5.16, 12.11], [4.44, 8.49, 12.75], [1.48, 8.46, 12.81], [-3.7, 4.56, 13.46], [0.0, 14.02, 13.65], [2.96, 8.94, 14.62], [-0.74, 3.95, 14.81], [4.44, 7.27, 15.46], [1.48, 7.25, 15.51], [0.74, 10.57, 16.16], [-2.96, 5.58, 16.36], [-0.0, 7.72, 17.32], [-2.22, 2.73, 17.51], [-1.48, 6.06, 18.16], [-4.44, 6.03, 18.22], [2.22, 9.36, 18.86], [-0.0, 11.6, 19.06], [-2.95, 6.53, 20.0], [-0.8, 1.52, 20.17], [-1.49, 4.9, 20.86], [1.49, 12.05, 20.95], [0.81, 8.12, 21.51], [2.97, 10.43, 21.74], [-0.01, 12.5, 22.7], [3.4, 7.42, 22.97], [-1.21, 3.46, 23.25], [1.79, 10.94, 23.81], [-3.65, 6.89, 24.25], [0.29, 9.27, 24.31], [1.6, 11.39, 43.9], [3.25, 7.87, 43.33], [5.27, 6.95, 43.21], [-1.16, 11.75, 42.88], [0.68, 0.89, 42.56], [2.0, 9.2, 42.2], [3.18, 6.87, 41.54], [4.65, 5.68, 41.39], [0.54, 11.65, 40.96], [-0.06, 14.06, 40.49], [2.0, 8.26, 40.09], [-2.0, 11.82, 40.07], [3.53, 7.14, 38.89], [-0.48, 1.07, 38.88], [1.62, 9.73, 38.44], [1.01, 12.16, 38.13], [2.94, 5.98, 37.6], [-1.61, 12.0, 37.3], [5.33, 7.25, 36.9], [0.78, 13.26, 36.6], [2.71, 7.08, 36.06], [2.1, 9.51, 35.76], [4.21, 8.52, 35.33], [0.2, 12.13, 35.26], [5.75, 7.38, 34.19], [1.73, 6.18, 34.12], [3.84, 5.18, 33.7], [3.24, 7.61, 33.39], [-0.76, 13.48, 32.85], [0.61, 12.26, 32.56], [1.64, 9.93, 32.16], [3.01, 8.71, 31.86], [4.93, 7.35, 31.32], [-1.59, 12.2, 31.03], [0.5, 11.21, 30.6], [2.4, 7.56, 30.56], [2.03, 5.25, 29.43], [3.93, 6.43, 29.41], [0.12, 12.62, 28.87], [5.42, 7.84, 28.7], [-4.56, 6.6, 28.05], [2.83, 7.85, 27.92], [3.92, 5.46, 27.32], [-0.62, 11.45, 27.04], [-4.8, 7.88, 26.71], [0.61, 12.6, 26.2], [2.77, 6.75, 26.05], [4.47, 8.12, 25.76], [1.6, 6.57, 43.9], [-2.68, 10.28, 43.33], [-0.66, 9.36, 43.21], [-1.16, 6.93, 42.88], [0.68, 10.53, 42.56], [2.0, 4.38, 42.2], [-2.75, 9.28, 41.54], [-1.28, 8.09, 41.39], [0.54, 6.83, 40.96], [-0.06, 9.24, 40.49], [2.0, 3.44, 40.09], [-2.0, 7.0, 40.07], [-2.39, 9.55, 38.89], [-0.48, 10.71, 38.88], [1.62, 4.91, 38.44], [1.01, 7.34, 38.13], [-2.98, 8.39, 37.6], [-1.61, 7.18, 37.3], [-0.59, 9.66, 36.9], [0.78, 8.44, 36.6], [-3.21, 9.49, 36.06], [2.1, 4.69, 35.76], [-1.71, 10.92, 35.33], [0.2, 7.31, 35.26], [-0.18, 9.79, 34.19], [-4.19, 8.59, 34.12], [-2.08, 7.59, 33.7], [-2.68, 10.02, 33.39], [-0.76, 8.66, 32.85], [0.61, 7.44, 32.56], [1.64, 5.11, 32.16], [3.01, 3.89, 31.86], [-0.99, 9.76, 31.32], [-1.6, 7.38, 31.01], [0.5, 6.4, 30.58], [-3.5, 9.97, 30.53], [-3.85, 7.67, 29.39], [-1.97, 8.83, 29.3], [0.14, 7.84, 28.88], [-0.47, 10.24, 28.54], [1.38, 9.02, 28.07], [-3.17, 10.19, 27.83], [-1.89, 7.9, 27.09], [-0.63, 6.51, 26.91], [1.21, 10.18, 26.55], [0.74, 7.69, 26.13], [-3.26, 9.25, 25.87], [-1.37, 10.41, 25.69], [-4.33, 8.98, 43.9], [-2.68, 5.46, 43.33], [-0.66, 4.54, 43.21], [-1.16, 2.11, 42.88], [0.68, 5.71, 42.56], [-3.93, 6.79, 42.2], [-2.75, 4.46, 41.54], [-1.28, 3.27, 41.39], [0.54, 2.01, 40.96], [-0.06, 4.42, 40.49], [-3.93, 5.84, 40.09], [3.92, 9.41, 40.07], [-2.39, 4.73, 38.89], [-0.48, 5.89, 38.88], [-4.3, 7.32, 38.44], [1.01, 2.52, 38.13], [2.94, 10.8, 37.6], [-1.61, 2.36, 37.3], [-0.59, 4.84, 36.9], [0.78, 3.62, 36.6], [-3.21, 4.67, 36.06], [-3.82, 7.1, 35.76], [-1.71, 6.1, 35.33], [0.2, 2.49, 35.26], [-0.18, 4.97, 34.19], [1.73, 11.0, 34.12], [-2.08, 2.77, 33.7], [-2.68, 5.2, 33.39], [-0.76, 3.84, 32.85], [0.61, 2.62, 32.56], [-4.29, 7.52, 32.16], [-2.91, 6.3, 31.86], [-0.99, 4.94, 31.32], [-1.61, 2.57, 31.02], [0.52, 1.56, 30.6], [-3.53, 5.18, 30.53], [2.02, 10.1, 29.41], [-2.02, 4.09, 29.35], [0.04, 3.02, 28.94], [-0.51, 5.44, 28.53], [1.35, 4.16, 28.1], [-3.1, 5.49, 27.72], [-2.11, 3.13, 27.3], [-0.76, 1.83, 27.23], [1.25, 5.36, 26.67], [0.46, 2.93, 26.29], [-3.24, 4.46, 25.74], [-1.27, 5.54, 25.51]], "relaxed_positions_A": [[0.01, 5.3, 6.84], [-2.09, 7.49, 6.5], [-1.38, 11.05, 7.5], [1.36, 3.75, 7.57], [2.32, 7.08, 7.93], [-0.04, 2.02, 8.27], [2.95, 4.14, 9.18], [5.21, 6.43, 9.43], [-1.49, 9.69, 10.06], [1.47, 2.42, 10.13], [0.78, 5.77, 10.77], [-2.97, 8.01, 10.96], [0.0, 2.92, 11.91], [3.7, 5.16, 12.11], [-1.48, 8.49, 12.75], [-4.44, 8.46, 12.81], [2.22, 4.56, 13.46], [0.0, 6.79, 13.65], [-2.96, 8.94, 14.62], [-0.74, 11.18, 14.81], [-1.48, 7.27, 15.46], [-4.44, 7.25, 15.51], [0.74, 3.34, 16.16], [2.96, 5.58, 16.36], [0.0, 0.49, 17.32], [-2.22, 9.96, 17.51], [4.44, 6.06, 18.16], [1.48, 6.03, 18.22], [-3.7, 9.36, 18.86], [0.0, 4.37, 19.06], [2.95, 6.49, 20.03], [-0.72, 8.71, 20.21], [-1.46, 12.16, 20.83], [1.41, 4.75, 20.98], [-5.15, 8.07, 21.41], [-2.86, 10.33, 21.85], [-0.05, 5.29, 22.74], [-2.14, 7.46, 22.99], [-0.89, 10.51, 22.95], [1.95, 2.83, 23.96], [2.88, 5.52, 23.76], [-0.05, 1.74, 24.06], [0.01, 12.53, 6.84], [3.83, 7.49, 6.5], [-1.38, 3.82, 7.5], [1.36, 10.98, 7.57], [-3.6, 7.08, 7.93], [-0.04, 9.25, 8.27], [-2.97, 4.14, 9.18], [-0.71, 6.43, 9.43], [-1.49, 2.46, 10.06], [1.47, 9.65, 10.13], [0.78, 13.0, 10.77], [2.95, 8.01, 10.96], [0.0, 10.15, 11.91], [-2.22, 5.16, 12.11], [4.44, 8.49, 12.75], [1.48, 8.46, 12.81], [-3.7, 4.56, 13.46], [0.0, 14.02, 13.65], [2.96, 8.94, 14.62], [-0.74, 3.95, 14.81], [4.44, 7.27, 15.46], [1.48, 7.25, 15.51], [0.74, 10.57, 16.16], [-2.96, 5.58, 16.36], [0.0, 7.72, 17.32], [-2.22, 2.73, 17.51], [-1.48, 6.06, 18.16], [-4.44, 6.03, 18.22], [2.22, 9.36, 18.86], [0.0, 11.6, 19.06], [-2.94, 6.53, 20.0], [-0.8, 1.51, 20.21], [-1.49, 4.89, 20.87], [1.49, 12.05, 20.96], [0.81, 8.12, 21.53], [2.97, 10.43, 21.76], [0.01, 12.51, 22.71], [3.38, 7.43, 23.01], [-1.22, 3.46, 23.29], [1.79, 10.95, 23.85], [-3.66, 6.92, 24.31], [0.28, 9.27, 24.34], [1.58, 11.41, 43.86], [3.23, 7.89, 43.29], [5.25, 6.97, 43.18], [-1.18, 11.77, 42.84], [0.66, 0.91, 42.53], [1.98, 9.22, 42.17], [3.16, 6.89, 41.5], [4.63, 5.7, 41.35], [0.52, 11.67, 40.93], [-0.08, 14.07, 40.46], [1.98, 8.27, 40.06], [-2.02, 11.84, 40.04], [3.51, 7.16, 38.85], [-0.5, 1.09, 38.84], [1.6, 9.75, 38.4], [0.99, 12.18, 38.1], [2.92, 6.0, 37.56], [-1.63, 12.01, 37.27], [5.31, 7.26, 36.86], [0.76, 13.28, 36.56], [2.69, 7.1, 36.03], [2.08, 9.53, 35.73], [4.19, 8.53, 35.3], [0.18, 12.14, 35.23], [5.73, 7.4, 34.15], [1.71, 6.19, 34.09], [3.82, 5.2, 33.66], [3.22, 7.63, 33.36], [-0.78, 13.5, 32.82], [0.59, 12.28, 32.52], [1.62, 9.94, 32.12], [2.99, 8.73, 31.82], [4.91, 7.37, 31.29], [-1.59, 12.21, 31.01], [0.48, 11.22, 30.57], [2.38, 7.56, 30.54], [2.02, 5.26, 29.44], [3.92, 6.44, 29.41], [0.1, 12.65, 28.9], [5.4, 7.86, 28.73], [-4.55, 6.6, 28.07], [2.82, 7.84, 27.93], [3.9, 5.47, 27.34], [-0.64, 11.45, 27.06], [-4.8, 7.88, 26.74], [0.61, 12.59, 26.23], [2.75, 6.75, 26.1], [4.46, 8.09, 25.8], [1.58, 6.59, 43.86], [-2.7, 10.3, 43.29], [-0.68, 9.38, 43.18], [-1.18, 6.95, 42.84], [0.66, 10.55, 42.53], [1.98, 4.4, 42.17], [-2.77, 9.3, 41.5], [-1.3, 8.11, 41.35], [0.52, 6.85, 40.93], [-0.08, 9.25, 40.46], [1.98, 3.45, 40.06], [-2.02, 7.02, 40.04], [-2.41, 9.57, 38.85], [-0.5, 10.73, 38.84], [1.6, 4.93, 38.4], [0.99, 7.36, 38.1], [-3.0, 8.41, 37.56], [-1.63, 7.19, 37.27], [-0.61, 9.67, 36.86], [0.76, 8.46, 36.56], [-3.23, 9.51, 36.03], [2.08, 4.71, 35.73], [-1.73, 10.94, 35.3], [0.18, 7.32, 35.23], [-0.2, 9.81, 34.15], [-4.21, 8.6, 34.09], [-2.1, 7.61, 33.66], [-2.7, 10.04, 33.36], [-0.78, 8.68, 32.82], [0.59, 7.46, 32.52], [1.62, 5.12, 32.12], [2.99, 3.91, 31.82], [-1.01, 9.78, 31.29], [-1.61, 7.39, 30.99], [0.48, 6.41, 30.56], [-3.52, 9.98, 30.51], [-3.85, 7.69, 29.4], [-1.98, 8.85, 29.3], [0.11, 7.86, 28.9], [-0.49, 10.26, 28.58], [1.37, 9.02, 28.09], [-3.17, 10.19, 27.85], [-1.91, 7.91, 27.11], [-0.65, 6.5, 26.94], [1.2, 10.19, 26.57], [0.74, 7.68, 26.16], [-3.28, 9.26, 25.9], [-1.4, 10.39, 25.72], [-4.35, 9.0, 43.86], [-2.7, 5.48, 43.29], [-0.68, 4.56, 43.18], [-1.18, 2.13, 42.84], [0.66, 5.73, 42.53], [-3.95, 6.81, 42.17], [-2.77, 4.48, 41.5], [-1.3, 3.29, 41.35], [0.52, 2.03, 40.93], [-0.08, 4.43, 40.46], [-3.95, 5.86, 40.06], [3.9, 9.43, 40.04], [-2.41, 4.75, 38.85], [-0.5, 5.91, 38.84], [-4.32, 7.34, 38.4], [0.99, 2.54, 38.1], [2.92, 10.82, 37.56], [-1.63, 2.37, 37.27], [-0.61, 4.85, 36.86], [0.76, 3.64, 36.56], [-3.23, 4.69, 36.03], [-3.84, 7.12, 35.73], [-1.73, 6.12, 35.3], [0.18, 2.5, 35.23], [-0.2, 4.99, 34.15], [1.71, 11.01, 34.09], [-2.1, 2.79, 33.66], [-2.7, 5.22, 33.36], [-0.78, 3.86, 32.82], [0.59, 2.64, 32.52], [-4.31, 7.53, 32.12], [-2.93, 6.32, 31.82], [-1.01, 4.96, 31.29], [-1.62, 2.58, 31.0], [0.5, 1.57, 30.58], [-3.55, 5.19, 30.5], [2.02, 10.12, 29.42], [-2.03, 4.1, 29.34], [0.02, 3.04, 28.96], [-0.53, 5.46, 28.57], [1.35, 4.15, 28.12], [-3.1, 5.48, 27.74], [-2.12, 3.12, 27.3], [-0.76, 1.83, 27.25], [1.24, 5.36, 26.7], [0.48, 2.93, 26.32], [-3.27, 4.46, 25.76], [-1.29, 5.51, 25.56]], "largest_force_eV_per_A": 0.014}, "notes_on_the_results": {"warnings": ["The joined cell has rearranged, moving an atom of S in LaOS by 1.6 Å, and another search could end elsewhere."]}, "run_times": ["structure search with the learned potential PET-MAD and D3 (228 atoms): 550 s on 16 vCPUs (Intel Xeon).", "r²SCAN+rVV10 potentials and edges of a bulk crystal in our DFT code (12 atoms): 8 s on 16 vCPUs (AMD EPYC).", "HSE06 band edges of a bulk crystal in our DFT code (12 atoms): 12 s on 16 vCPUs (AMD EPYC).", "r²SCAN+rVV10 potentials and edges of a bulk crystal in our DFT code (12 atoms): 8 s on 16 vCPUs (AMD EPYC).", "HSE06 band edges of a bulk crystal in our DFT code (12 atoms): 42 s on 16 vCPUs (AMD EPYC).", "r²SCAN+rVV10 relaxation of a slab in our DFT code, 2 runs (144 to 228 atoms): 731 to 4,645 s each on 16 vCPUs (Intel Xeon).", "r²SCAN+rVV10 single point of a slab in our DFT code, 2 runs (144 to 228 atoms): 248 to 1,086 s each on 16 vCPUs (Intel Xeon).", "r²SCAN+rVV10 relaxation of a slab in our DFT code (84 atoms): 84 s on 16 vCPUs (Intel Xeon).", "r²SCAN+rVV10 single point of a slab in our DFT code (84 atoms): 29 s on 16 vCPUs (Intel Xeon)."]}